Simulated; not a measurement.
{"material": "P6₃/mmc WSe₂(0001) on P6₃/mmc LaSeF(0001)", "family": "junctions of semiconductors and insulators", "design": {"substrate": "LaSeF", "film": "WSe2", "fit": 1}, "method": "One abrupt interface between two stoichiometric slabs in vacuum, at 0 K, with the film strained to the substrate. Indices are on the axes of each space group's standard setting. Each crystal was relaxed beforehand in r²SCAN+rVV10 in VASP. The learned potential PET-MAD ranked its faces and endings, and with D3 chose the arrangement, and but for magnetic metals and some other magnets set the film's thinning and inner displacements and each slab's far face, which DFT holds as they are. r²SCAN+rVV10 in our DFT code (PAW, 480 eV, dipole correction) relaxed up to 6 Å on each side of the interface, and the same atoms of each slab alone, for up to three pairs of endings. The values are those of the pair with the highest work of separation less the cost of its two cuts, which is the potential's less what the bare slabs gain in DFT. Band edges are those of the unstrained bulk crystals in HSE06, plus any spin–orbit shift from r²SCAN in VASP, lined up by the atoms' potentials in each slab's middle, and followed to the interface along any field there.", "check_against_measurements": {"summary": "The valence offsets were compared with published measurements on 103 pairs, whatever face was measured, and the conduction offsets on 40, many of them derived from measured gaps. They were 0.91 and 0.93 eV off (root mean square). Half of the valence offsets were within 0.38 eV, but 19 missed by over 1 eV, and the worst by 3.9 eV. Sorted afterwards, those with a face that is said to be made neutral by a partly filled plane, or with a warning of a field, did no better than predicting no change, and those with a gap of over 6 eV were about 1.2 eV off. The work and the dipole are unchecked. About a fifth of the library was added after this comparison: most of its magnets, ordered alloys and semimetals, every crystal of over 24 atoms, and those with Pr, Nd or a noble gas.", "properties": {"valence offset": {"bar": "missed, with a mean error in a change of 0.92 eV, against a bar of 0.35 and 1.76 for predicting no change", "least_change_taken_as_resolved": "0.95 eV"}, "conduction offset": {"bar": "missed, with a mean error in a change of 0.70 eV, against a bar of 0.35 and 1.42 for predicting no change", "least_change_taken_as_resolved": "0.95 eV"}}}, "warnings": ["Nothing tests how far the two crystals would react in time, or whether this interface could be grown. Other faces, endings or oxygen contents can give very different values."], "caution": "Some of these results are doubtful; see the notes after them.", "substrate": {"formula": "LaSeF", "space_group": "P6_3/mmc", "lattice_lengths_A": [4.205, 4.205, 8.193], "face": "(0001)", "cells_in_the_ending": 2, "outer_planes_before_relaxing": "LaF, Se₂ at 2.0 Å", "on_the_relaxed_bare_face": "each element's outermost atom lies at a depth of 0.0 Å for F, 1.1 Å for La and 2.7 Å for Se", "hse06_gap_eV": 2.45, "r2scan_rvv10_gap_without_spin_orbit_coupling_eV": 2.08, "spin_orbit_coupling_included": true, "bare_ionisation_energy_eV": 4.54, "bare_electron_affinity_eV": 2.1}, "film": {"formula": "WSe2", "space_group": "P6_3/mmc", "lattice_lengths_A": [3.299, 3.299, 13.083], "face": "(0001)", "cells_in_the_ending": 1, "outer_planes_before_relaxing": "Se, W at 1.7 Å", "on_the_relaxed_bare_face": "each element's outermost atom lies at a depth of 0.0 Å for Se and 1.7 Å for W", "note": "The lattice lengths are the unstrained crystal's, and the bare levels the strained film's.", "hse06_gap_eV": 1.42, "r2scan_rvv10_gap_without_spin_orbit_coupling_eV": 1.12, "spin_orbit_coupling_included": true, "bare_ionisation_energy_eV": 4.93, "bare_electron_affinity_eV": 3.51}, "fit": "7 cells of WSe₂(0001) on 4 of LaSeF(0001), with [41-50] along [11-20], in 61.3 Å² and 144 atoms; the film is strained by −3.6% and −3.6% in the plane and +2.4% along its normal", "values": {"valence_offset_eV": -0.53, "conduction_offset_eV": -1.57, "work_of_separation_J_per_m2": 0.23, "shortest_distance_across_A": 2.9, "interface_dipole_eV": -0.15, "alignment": "staggered (type II), with the lower conduction edge in WSe₂ and the higher valence edge in LaSeF"}, "standard_errors": {"work_of_separation_J_per_m2": 0.03, "valence_offset_eV": 1.36, "conduction_offset_eV": 1.36, "interface_dipole_eV": 0.08, "shortest_distance_across_A": 0.26}, "definitions": {"valence_offset_eV": "The film's valence edge less the substrate's.", "conduction_offset_eV": "The film's conduction edge less the substrate's.", "work_of_separation_J_per_m2": "The energy to part the interface into two relaxed slabs, with the film still strained.", "shortest_distance_across_A": "The shortest distance between an atom of the substrate and one of the film.", "interface_dipole_eV": "How far joining raises the film's levels against the substrate's, from where a common vacuum level puts them.", "standard_errors": "Rough allowances for tied endings, a field in a slab, charge in r²SCAN's bands or a semimetal's gap on the k-mesh. They aren't statistical, and leave out the method's own error."}, "search": ["the learned potential PET-MAD, with D3's dispersion, relaxed 32 placings of 2 pairs of endings, and has a work of separation of 0.23 J/m² for this one", "LaSeF(0001) is made neutral by a partly filled outer plane, and ends, before relaxing and in 2 cells of its face, in LaF, Se₂ at 2.0 Å", "WSe₂ ends, before relaxing and in one cell of its face, in Se, W at 1.7 Å"], "other_endings": ["in the same DFT with LaSeF ending in Se, La₂F₂ at 2.0 Å, which ranks 0.02 J/m² behind: valence offset +2.18 eV, conduction offset +1.15 eV, dipole +0.00 eV and work of separation 0.28 J/m², with a bare ionisation energy of 7.10 eV for LaSeF and Se–Se nearest across (its joined cell's furthest atom, of F, moved 0.61 Å; less sure, for charge in r²SCAN's own bands and a rearranged bare slab)", "another pair of endings ties with the first, in this ranking or in the potential's alone, so its values could have come first"], "bonding": "shortest distance across 2.90 Å (Se–F, the film's atom first); contacts within 1.17 times their covalent radii and 0.7 Å of both atoms' shortest: Se–La 1.6 per nm² at 3.56 Å", "structure": {"cell_A": [[-8.411, 0.0, 0.0], [4.205, -7.284, 0.0], [0.0, 0.0, 61.44]], "symbols": "La F Se Se La F La F Se Se La F La F Se Se La F La F Se Se La F La F Se Se La F La F Se Se La F La F Se Se La F La F Se Se La F La F Se Se La F La F Se Se La F Se W Se Se W Se Se W Se Se W Se Se W Se Se W Se Se W Se Se W Se Se W Se Se W Se Se W Se Se W Se Se W Se Se W Se Se W Se Se W Se Se W Se Se W Se Se W Se Se W Se Se W Se Se W Se Se W Se Se W Se Se W Se Se W Se Se W Se Se W Se", "substrate_atoms": 60, "positions_from_the_learned_potential_A": [[-2.31, -6.2, 7.96], [-3.64, -4.53, 6.85], [2.1, -3.64, 9.64], [-2.14, -3.66, 9.56], [-2.09, -1.21, 11.63], [-0.02, -2.44, 11.63], [-4.21, -4.86, 11.65], [-2.07, -6.06, 11.67], [2.1, -3.64, 13.7], [-2.1, -3.64, 13.7], [0.0, -2.43, 15.75], [-2.1, -1.21, 15.75], [-2.1, -6.07, 15.75], [-4.21, -4.86, 15.75], [2.1, -3.64, 17.8], [-2.1, -3.64, 17.8], [-2.1, -1.21, 19.85], [0.0, -2.43, 19.85], [-4.21, -4.86, 19.85], [-2.1, -6.07, 19.85], [2.1, -3.64, 21.89], [-2.1, -3.64, 21.89], [-0.0, -2.43, 24.01], [-2.08, -1.19, 23.94], [-2.09, -6.06, 23.96], [-4.24, -4.87, 23.94], [-6.3, -3.6, 26.07], [-2.08, -3.64, 25.89], [-3.97, -4.71, 27.62], [-2.44, -6.23, 28.5], [-4.42, -2.56, 7.96], [-5.74, -0.89, 6.85], [4.2, -7.28, 9.64], [-4.24, -0.02, 9.56], [0.01, -4.85, 11.63], [2.09, -6.08, 11.63], [-6.31, -1.22, 11.65], [-4.18, -2.41, 11.67], [0.0, 0.0, 13.7], [-4.21, -0.0, 13.7], [2.1, -6.07, 15.75], [0.0, -4.86, 15.75], [-4.21, -2.43, 15.75], [-6.31, -1.21, 15.75], [0.0, 0.0, 17.8], [-4.21, -0.0, 17.8], [0.0, -4.86, 19.85], [2.1, -6.07, 19.85], [-6.31, -1.21, 19.85], [-4.21, -2.43, 19.85], [0.0, 0.0, 21.89], [-4.21, -0.0, 21.89], [2.09, -6.07, 24.01], [0.03, -4.84, 23.93], [-4.19, -2.41, 23.96], [-6.34, -1.23, 23.91], [-8.38, -0.0, 26.06], [-0.0, -7.28, 25.91], [-6.05, -1.07, 27.7], [-4.39, -2.57, 28.45], [-4.61, -1.14, 54.59], [-6.41, -0.8, 52.87], [-4.61, -1.15, 51.16], [-6.42, -0.81, 47.81], [-4.62, -1.16, 46.1], [-6.42, -0.81, 44.39], [-4.62, -1.16, 41.11], [-6.42, -0.81, 39.4], [-4.62, -1.16, 37.69], [0.17, -0.49, 34.42], [-6.44, -0.84, 32.72], [0.18, -0.49, 31.0], [-1.61, -0.1, 54.59], [0.79, -7.04, 52.87], [-1.61, -0.11, 51.16], [0.79, -7.06, 47.81], [-1.61, -0.12, 46.1], [0.79, -7.06, 44.39], [-1.62, -0.11, 41.11], [0.78, -7.05, 39.4], [-1.62, -0.12, 37.69], [-1.02, -6.74, 34.42], [0.8, -7.09, 32.72], [-1.0, -6.75, 31.03], [0.2, -5.3, 54.59], [-1.61, -4.96, 52.87], [0.19, -5.31, 51.16], [-1.61, -4.97, 47.81], [0.19, -5.32, 46.1], [-1.61, -4.97, 44.39], [0.18, -5.32, 41.11], [-1.62, -4.97, 39.4], [0.18, -5.32, 37.69], [-3.42, -4.66, 34.41], [-1.61, -5.0, 32.71], [-3.42, -4.64, 31.02], [-2.81, -6.35, 54.59], [-4.61, -6.0, 52.87], [-2.81, -6.35, 51.16], [-4.61, -6.01, 47.81], [-2.81, -6.36, 46.1], [-4.61, -6.02, 44.39], [-2.82, -6.36, 41.11], [-4.62, -6.01, 39.4], [-2.82, -6.36, 37.69], [1.99, -5.69, 34.42], [-4.63, -6.04, 32.71], [1.98, -5.69, 31.0], [-5.21, -4.26, 54.59], [1.4, -3.92, 52.87], [-5.21, -4.27, 51.16], [1.39, -3.93, 47.81], [-5.22, -4.28, 46.1], [1.39, -3.93, 44.39], [-5.22, -4.28, 41.11], [1.39, -3.93, 39.4], [-5.22, -4.28, 37.69], [-0.43, -3.61, 34.42], [1.37, -3.96, 32.72], [-0.42, -3.61, 30.99], [0.8, -2.18, 54.59], [-1.01, -1.84, 52.87], [0.8, -2.19, 51.16], [-1.01, -1.85, 47.81], [0.79, -2.2, 46.1], [-1.01, -1.85, 44.39], [0.78, -2.2, 41.11], [-1.02, -1.85, 39.4], [0.78, -2.2, 37.69], [-2.82, -1.54, 34.42], [-1.02, -1.88, 32.71], [-2.81, -1.53, 31.01], [-2.21, -3.22, 54.59], [-4.01, -2.88, 52.87], [-2.21, -3.23, 51.16], [-4.01, -2.89, 47.81], [-2.21, -3.24, 46.1], [-4.01, -2.89, 44.39], [-2.22, -3.24, 41.11], [-4.02, -2.89, 39.4], [-2.22, -3.24, 37.69], [-5.83, -2.57, 34.42], [-4.02, -2.91, 32.72], [-5.84, -2.57, 31.03]], "relaxed_positions_A": [[-2.31, -6.2, 7.96], [-3.64, -4.53, 6.85], [2.1, -3.64, 9.64], [-2.14, -3.66, 9.56], [-2.09, -1.21, 11.63], [-0.02, -2.44, 11.63], [-4.21, -4.86, 11.65], [-2.07, -6.06, 11.67], [2.1, -3.64, 13.7], [-2.1, -3.64, 13.7], [0.0, -2.43, 15.75], [-2.1, -1.21, 15.75], [-2.1, -6.07, 15.75], [-4.21, -4.86, 15.75], [2.1, -3.64, 17.8], [-2.1, -3.64, 17.8], [-2.1, -1.21, 19.85], [0.0, -2.43, 19.85], [-4.21, -4.86, 19.85], [-2.1, -6.07, 19.85], [2.1, -3.64, 21.89], [-2.1, -3.64, 21.89], [-0.0, -2.43, 23.94], [-2.08, -1.2, 23.94], [-2.08, -6.06, 23.93], [-4.22, -4.87, 23.97], [-6.31, -3.65, 26.05], [-2.06, -3.63, 25.95], [-3.98, -4.74, 27.59], [-2.63, -6.39, 28.65], [-4.42, -2.56, 7.96], [-5.74, -0.89, 6.85], [4.2, -7.28, 9.64], [-4.24, -0.02, 9.56], [0.01, -4.85, 11.63], [2.09, -6.08, 11.63], [-6.31, -1.22, 11.65], [-4.18, -2.41, 11.67], [0.0, 0.0, 13.7], [-4.21, 0.0, 13.7], [2.1, -6.07, 15.75], [0.0, -4.86, 15.75], [-4.21, -2.43, 15.75], [-6.31, -1.21, 15.75], [0.0, 0.0, 17.8], [-4.21, 0.0, 17.8], [0.0, -4.86, 19.85], [2.1, -6.07, 19.85], [-6.31, -1.21, 19.85], [-4.21, -2.43, 19.85], [0.0, 0.0, 21.89], [-4.21, 0.0, 21.89], [2.1, -6.08, 23.94], [0.03, -4.85, 23.94], [-4.18, -2.42, 23.94], [-6.32, -1.23, 23.96], [-8.39, -0.01, 26.02], [0.02, -7.27, 25.96], [-6.09, -1.12, 27.6], [-4.53, -2.67, 28.56], [-4.64, -1.17, 54.85], [-6.44, -0.83, 53.13], [-4.64, -1.18, 51.42], [-6.44, -0.84, 48.08], [-4.64, -1.19, 46.37], [-6.44, -0.84, 44.66], [-4.65, -1.19, 41.37], [-6.45, -0.84, 39.66], [-4.65, -1.19, 37.95], [0.13, -0.48, 34.53], [-6.48, -0.82, 32.82], [0.13, -0.49, 31.1], [-1.63, -0.13, 54.85], [0.77, -7.07, 53.13], [-1.63, -0.14, 51.42], [0.77, -7.09, 48.08], [-1.64, -0.15, 46.37], [0.77, -7.09, 44.66], [-1.64, -0.15, 41.37], [0.76, -7.08, 39.66], [-1.64, -0.15, 37.95], [-1.06, -6.72, 34.53], [0.74, -7.08, 32.82], [-1.05, -6.74, 31.11], [0.17, -5.34, 54.85], [-1.63, -4.99, 53.13], [0.17, -5.34, 51.42], [-1.64, -5.01, 48.08], [0.17, -5.35, 46.37], [-1.64, -5.01, 44.66], [0.16, -5.35, 41.37], [-1.64, -5.0, 39.66], [0.16, -5.35, 37.95], [-3.47, -4.64, 34.51], [-1.67, -4.99, 32.81], [-3.47, -4.63, 31.11], [-2.83, -6.38, 54.85], [-4.64, -6.03, 53.13], [-2.84, -6.38, 51.42], [-4.64, -6.05, 48.08], [-2.84, -6.4, 46.37], [-4.64, -6.05, 44.66], [-2.85, -6.39, 41.37], [-4.65, -6.04, 39.66], [-2.85, -6.39, 37.95], [1.94, -5.68, 34.52], [-4.68, -6.03, 32.81], [1.93, -5.68, 31.1], [-5.24, -4.3, 54.85], [1.37, -3.95, 53.13], [-5.24, -4.3, 51.42], [1.37, -3.97, 48.08], [-5.24, -4.31, 46.37], [1.37, -3.97, 44.66], [-5.25, -4.31, 41.37], [1.36, -3.96, 39.66], [-5.25, -4.31, 37.95], [-0.47, -3.61, 34.53], [1.32, -3.95, 32.82], [-0.47, -3.6, 31.09], [0.77, -2.22, 54.85], [-1.03, -1.87, 53.13], [0.77, -2.22, 51.42], [-1.04, -1.88, 48.08], [0.77, -2.23, 46.37], [-1.04, -1.89, 44.66], [0.76, -2.23, 41.37], [-1.04, -1.88, 39.66], [0.76, -2.23, 37.95], [-2.87, -1.53, 34.53], [-1.07, -1.87, 32.81], [-2.87, -1.52, 31.1], [-2.23, -3.26, 54.85], [-4.04, -2.91, 53.13], [-2.23, -3.26, 51.42], [-4.04, -2.93, 48.08], [-2.24, -3.27, 46.37], [-4.04, -2.93, 44.66], [-2.24, -3.27, 41.37], [-4.05, -2.92, 39.66], [-2.24, -3.27, 37.95], [-5.88, -2.56, 34.53], [-4.08, -2.9, 32.81], [-5.89, -2.56, 31.12]], "largest_force_eV_per_A": 0.029}, "notes_on_the_results": {"warnings": ["LaSeF's bare levels, and so the dipole, are those of its partly filled plane, and may be far from a real surface's. So may the line-up, where the crystals hardly bond.", "The joined cell has rearranged, moving an atom of Se in WSe₂ by 1.9 Å, and another search could end elsewhere.", "Alone, the slab of WSe₂ has rearranged, moving an atom of W by 1.8 Å, much as in the joined cell. Its bare levels are that slab's, and the work is measured against it."]}, "run_times": ["structure search with the learned potential PET-MAD and D3 (144 atoms): 245 s on 16 vCPUs (AMD EPYC).", "r²SCAN+rVV10 potentials and edges of a bulk crystal in our DFT code, 2 runs (6 atoms): 6 s each on 16 vCPUs (AMD EPYC).", "HSE06 band edges of a bulk crystal in our DFT code, 2 runs (6 atoms): 10 to 15 s each on 16 vCPUs (AMD EPYC).", "r²SCAN+rVV10 relaxation of a slab in our DFT code, 5 runs (60 to 144 atoms): 45 to 833 s each on 16 vCPUs (Intel Xeon).", "r²SCAN+rVV10 single point of a slab in our DFT code, 5 runs (60 to 144 atoms): 77 to 445 s each on 16 vCPUs (AMD EPYC, Intel Xeon)."]}